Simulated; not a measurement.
{"series": "The ideal strength of B2 crystals in shear on (1 1 2) along [1 1 -1]", "what_changes": "the crystal", "about": "These values are gathered from the members' own records, and the series may have further members that aren't given here. A pair of members is compared in the methods that have both. The methods disagree on it if two put it in opposite orders, each by more than any stated margin, and it's otherwise too close to tell if one is within that margin. Signs are counted likewise. A percentage is null where the mean size is within the margin. Agreement between methods doesn't show that they're right.", "quantities": [{"quantity": "the peak stress, in GPa", "methods_and_checks": ["The ideal strength is the first peak of the true stress against the engineering strain, along a path that keeps the cell's periodicity and the symmetry that the load leaves. It is an upper bound for a crystal with no defects, and real ones usually fail far below it. Each functional followed its own path in VASP 6.6.1 (a patched build). On the cases calculated so far, the main method missed its check against published measurements, most of them taken from abstracts or at second hand: a crystal's lowest limit in shear differed from the stress at an indenter's first pop-in by 38% (1.9 GPa) at the median of 22 crystals, and was the higher in 12, and the order was right in 83% of the pairs whose measurements differ by over 30%."], "members": [{"member": "B2 CoAl", "note": "In r²SCAN the path becomes unstable at about 12.2% strain and 16.1 GPa, which is 61% of its highest stress, by a long elastic wave that runs along about (0, -1, 0) in x, y and z and moves the atoms along (0.9, 0, 0.5). Beyond that the crystal would leave this path. It may fail there, or turn into a less symmetric form that carries more, which wasn't followed. At the highest stress, r²SCAN has a state with moments of up to 0.54 μB that is 28.0 meV an atom lower. On the same structure its stress is about 24.4 GPa, against 26.5 without spin. That order isn't included.", "r2SCAN": 26.5, "PBEsol": 23.3, "RPBE": 20.6}, {"member": "B2 NiAl", "note": "In r²SCAN the path becomes unstable at about 13.8% strain and 10.0 GPa, which is 55% of its highest stress, by a soft phonon at q = (0.5, 0.5, 0). Beyond that the crystal would leave this path. It may fail there, or turn into a less symmetric form that carries more, which wasn't followed.", "r2SCAN": 18.2, "PBEsol": 16.5, "RPBE": 14.3}, {"member": "B2 RuAl", "note": "In r²SCAN the path becomes unstable at about 19.2% strain and 19.1 GPa, which is 89% of its highest stress, by a soft phonon at q = (0, 0.5, 0.5). Beyond that the crystal would leave this path. It may fail there, or turn into a less symmetric form that carries more, which wasn't followed. At the highest stress, r²SCAN has a state with moments of up to 0.37 μB that is 6.0 meV an atom lower. On the same structure its stress is about 20.0 GPa, against 21.4 without spin.", "r2SCAN": 21.4, "PBEsol": 20.7, "RPBE": 18.2}, {"member": "B2 RuSi", "note": "In r²SCAN the path becomes unstable at about 11.4% strain and 14.2 GPa, which is 72% of its highest stress, by a soft phonon at q = (0, 0.5, 0.5). Beyond that the crystal would leave this path. It may fail there, or turn into a less symmetric form that carries more, which wasn't followed.", "r2SCAN": 19.7, "PBEsol": 19.7, "RPBE": 16.6}], "agreement": {"margin": 0.2, "all methods": {"on_each_member's_sign": {"agree": 4, "disagree": 0}, "on_each_pair's_order": {"agree": 6, "disagree": 0}}, "PBEsol against r2SCAN": {"on_each_member's_sign": {"agree": 4, "disagree": 0}, "on_each_pair's_order": {"agree": 6, "disagree": 0}, "mean_difference": -1.4, "mean_absolute_difference_as_percent_of_the_mean_size": 6.5, "mean_absolute_difference_in_changes_between_members_as_percent_of_their_mean_size": 39.8}, "RPBE against r2SCAN": {"on_each_member's_sign": {"agree": 4, "disagree": 0}, "on_each_pair's_order": {"agree": 6, "disagree": 0}, "mean_difference": -4.02, "mean_absolute_difference_as_percent_of_the_mean_size": 18.8, "mean_absolute_difference_in_changes_between_members_as_percent_of_their_mean_size": 34.2}}}, {"quantity": "the strain at the peak, in per cent", "methods_and_checks": ["The ideal strength is the first peak of the true stress against the engineering strain, along a path that keeps the cell's periodicity and the symmetry that the load leaves. It is an upper bound for a crystal with no defects, and real ones usually fail far below it. Each functional followed its own path in VASP 6.6.1 (a patched build). On the cases calculated so far, the main method missed its check against published measurements, most of them taken from abstracts or at second hand: a crystal's lowest limit in shear differed from the stress at an indenter's first pop-in by 38% (1.9 GPa) at the median of 22 crystals, and was the higher in 12, and the order was right in 83% of the pairs whose measurements differ by over 30%."], "members": [{"member": "B2 CoAl", "note": "In r²SCAN the path becomes unstable at about 12.2% strain and 16.1 GPa, which is 61% of its highest stress, by a long elastic wave that runs along about (0, -1, 0) in x, y and z and moves the atoms along (0.9, 0, 0.5). Beyond that the crystal would leave this path. It may fail there, or turn into a less symmetric form that carries more, which wasn't followed. At the highest stress, r²SCAN has a state with moments of up to 0.54 μB that is 28.0 meV an atom lower. On the same structure its stress is about 24.4 GPa, against 26.5 without spin. That order isn't included.", "r2SCAN": 28.0, "PBEsol": 28.0, "RPBE": 28.0}, {"member": "B2 NiAl", "note": "In r²SCAN the path becomes unstable at about 13.8% strain and 10.0 GPa, which is 55% of its highest stress, by a soft phonon at q = (0.5, 0.5, 0). Beyond that the crystal would leave this path. It may fail there, or turn into a less symmetric form that carries more, which wasn't followed.", "r2SCAN": 31.5, "PBEsol": 28.0, "RPBE": 28.0}, {"member": "B2 RuAl", "note": "In r²SCAN the path becomes unstable at about 19.2% strain and 19.1 GPa, which is 89% of its highest stress, by a soft phonon at q = (0, 0.5, 0.5). Beyond that the crystal would leave this path. It may fail there, or turn into a less symmetric form that carries more, which wasn't followed. At the highest stress, r²SCAN has a state with moments of up to 0.37 μB that is 6.0 meV an atom lower. On the same structure its stress is about 20.0 GPa, against 21.4 without spin.", "r2SCAN": 26.5, "PBEsol": 28.0, "RPBE": 26.1}, {"member": "B2 RuSi", "note": "In r²SCAN the path becomes unstable at about 11.4% strain and 14.2 GPa, which is 72% of its highest stress, by a soft phonon at q = (0, 0.5, 0.5). Beyond that the crystal would leave this path. It may fail there, or turn into a less symmetric form that carries more, which wasn't followed.", "r2SCAN": 24.5, "PBEsol": 24.5, "RPBE": 24.5}], "agreement": {"margin": 2.0, "all methods": {"on_each_member's_sign": {"agree": 4, "disagree": 0}, "on_each_pair's_order": {"agree": 2, "disagree": 0, "too_close_to_tell": 4}}, "PBEsol against r2SCAN": {"on_each_member's_sign": {"agree": 4, "disagree": 0}, "on_each_pair's_order": {"agree": 2, "disagree": 0, "too_close_to_tell": 4}, "mean_difference": -0.5, "mean_absolute_difference_as_percent_of_the_mean_size": 4.5, "mean_absolute_difference_in_changes_between_members_as_percent_of_their_mean_size": 66.7}, "RPBE against r2SCAN": {"on_each_member's_sign": {"agree": 4, "disagree": 0}, "on_each_pair's_order": {"agree": 2, "disagree": 0, "too_close_to_tell": 4}, "mean_difference": -0.975, "mean_absolute_difference_as_percent_of_the_mean_size": 3.5, "mean_absolute_difference_in_changes_between_members_as_percent_of_their_mean_size": 48.4}}}]}